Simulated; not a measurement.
{"material": "Pm-3m NbO(100) on F-43m SiC(110)", "family": "metals on semiconductors and insulators", "design": {"substrate": "SiC", "film": "NbO", "fit": 1}, "method": "One abrupt interface between two stoichiometric slabs in vacuum, at 0 K, with the film strained to the substrate. Indices are on the axes of each space group's standard setting. Each crystal was relaxed beforehand in r²SCAN+rVV10 in VASP. The learned potential PET-MAD ranked its faces and endings, and with D3 chose the arrangement, and but for magnetic metals and some other magnets set the film's thinning and inner displacements and each slab's far face, which DFT holds as they are. r²SCAN+rVV10 in our DFT code (PAW, 480 eV, dipole correction) relaxed up to 6 Å on each side of the interface, and the same atoms of each slab alone, for up to three pairs of endings. The values are those of the pair with the highest work of separation less the cost of its two cuts, which is the potential's less what the bare slabs gain in DFT. Band edges are those of the unstrained bulk crystals in HSE06, plus any spin–orbit shift from r²SCAN in VASP, lined up by the atoms' potentials in each slab's middle, and followed to the interface along any field there.", "check_against_measurements": {"summary": "The barriers were compared with published measurements on 249 pairs, whatever face was measured and with a pair's two barriers related by its measured gap, and were 0.45 eV off for electrons and 0.53 for holes (root mean square), with the largest misses on wide gaps. Their differences between two substrates under one metal beat predicting none, though for electrons only narrowly without the gaps of over 5 eV, but those between two metals on one substrate didn't: they were 0.44 eV off against 0.38, though 70% of those measured at 0.2 eV or more had the right sign. The works were compared with those of 62 pairs, mostly from liquid drops on ceramics or glass and then raised by 28% (the median by which the solid metals' calculated surface energies exceed their liquids' measured surface tensions), and were 0.76 J/m² too high on average, most of all on nitrides, SiC and diamond, and their differences were worse than predicting none (1.04 against 0.54 J/m²). The dipole is unchecked. Where two metals' barriers were calculated to differ by 0.65 eV or more, the measured difference was typically a third of that, so a ranking of metals is the calculation's, and may not hold in real contacts. The 25 electron barriers that were calculated at 0.6 eV or less, with 1.5 eV or more for holes, were 0.5 eV too low on average. About a fifth of the library was added after this comparison: most of its magnets, ordered alloys and semimetals, every crystal of over 24 atoms, and those with Pr, Nd or a noble gas. Eleven electron barriers with those metals, seven of them Cr's, were then 0.77 eV off, or 0.43 without Cr on BN, which was 2.2 eV too low. Three more were stopped unfinished.", "properties": {"electron barrier": {"bar": "missed, with an error in a change of substrate of 0.63 eV, against a bar of 0.40 and 1.31 for predicting no change", "least_change_taken_as_resolved": "0.65 eV"}, "hole barrier": {"bar": "missed, with an error in a change of substrate of 0.80 eV, against a bar of 0.40 and 1.71 for predicting no change", "least_change_taken_as_resolved": "0.8 eV"}}, "failed": {"a barrier's change between two metals on one substrate": "an error of 0.44 eV, against a bar of 0.40 and 0.38 for predicting no change", "work of separation": "an error in a change of 1.04 J/m², against a bar of 0.45 and 0.54 for predicting no change"}}, "warnings": ["Nothing tests how far the two crystals would react in time, or whether this interface could be grown. Other faces, endings or oxygen contents can give very different values."], "caution": "Some of these results are doubtful; see the notes after them.", "substrate": {"formula": "SiC", "space_group": "F-43m", "lattice_lengths_A": [4.35, 4.35, 4.35], "face": "(110)", "cells_in_the_ending": 1, "outer_planes_before_relaxing": "SiC, SiC at 1.5 Å", "on_the_relaxed_bare_face": "each element's outermost atom lies at a depth of 0.0 Å for C and 0.2 Å for Si", "hse06_gap_eV": 2.22, "r2scan_rvv10_gap_without_spin_orbit_coupling_eV": 1.68, "spin_orbit_coupling_included": false, "bare_ionisation_energy_eV": 6.72, "bare_electron_affinity_eV": 4.5}, "film": {"formula": "NbO", "space_group": "Pm-3m", "lattice_lengths_A": [4.208, 4.208, 4.208], "face": "(100)", "cells_in_the_ending": 1, "outer_planes_before_relaxing": "Nb₂O, NbO₂ at 2.1 Å", "on_the_relaxed_bare_face": "each element's outermost atom lies at a depth of 0.0 Å for O and 0.3 Å for Nb", "note": "The lattice lengths are the unstrained crystal's, and the bare levels the strained film's.", "bare_work_function_eV": 3.48}, "fit": "3 cells of NbO(100) on 4 of SiC(110), with [011] along [1-10], in 53.5 Å² and 150 atoms; the film is strained by +3.4% and −2.5% in the plane and −0.1% along its normal", "values": {"electron_barrier_eV": 0.31, "hole_barrier_eV": 1.91, "work_of_separation_J_per_m2": 4.19, "shortest_distance_across_A": 1.77, "interface_dipole_eV": -1.32}, "standard_errors": {}, "definitions": {"electron_barrier_eV": "The substrate's conduction edge less the Fermi level.", "hole_barrier_eV": "The Fermi level less the substrate's valence edge.", "work_of_separation_J_per_m2": "The energy to part the interface into two relaxed slabs, with the film still strained.", "shortest_distance_across_A": "The shortest distance between an atom of the substrate and one of the film.", "interface_dipole_eV": "How far joining raises the film's levels against the substrate's, from where a common vacuum level puts them."}, "search": ["the learned potential PET-MAD, with D3's dispersion, relaxed 32 placings of 2 pairs of endings, and has a work of separation of 4.22 J/m² for this one", "SiC ends, before relaxing and in one cell of its face, in SiC, SiC at 1.5 Å", "NbO ends, before relaxing and in one cell of its face, in Nb₂O, NbO₂ at 2.1 Å"], "other_endings": [], "bonding": "shortest distance across 1.77 Å (O–Si, the film's atom first); contacts within 1.17 times their covalent radii and 0.7 Å of both atoms' shortest: O–Si 1.9 per nm² at 1.77 Å, Nb–C 11.2 per nm² at 2.16–2.46 Å, Nb–Si 11.2 per nm² at 2.64–2.77 Å", "structure": {"cell_A": [[-6.152, 0.0, 0.0], [-3.076, -8.701, 0.0], [0.0, 0.0, 43.2]], "symbols": "Si C Si C Si C Si C Si C Si C Si C Si C Si C Si C Si C Si C Si C Si C Si C Si C Si C Si C Si C Si C Si C Si C Si C Si C Si C Si C Si C Si C Si C Si C Si C Si C Si C Si C Si C Si C Si C Si C Si C Si C Si C Si C Si C Si C Si C Si C Si C Si C Nb O O Nb Nb O Nb O O Nb Nb O Nb O O Nb Nb O Nb O O Nb Nb O Nb O O Nb Nb O Nb O O Nb Nb O Nb O O Nb Nb O Nb O O Nb Nb O Nb O O Nb Nb O", "substrate_atoms": 96, "positions_from_the_learned_potential_A": [[-4.62, -2.4, 7.09], [-6.15, -3.22, 6.86], [-6.15, -4.35, 8.32], [-4.62, -1.06, 8.36], [-4.62, -2.18, 9.93], [-6.15, -3.27, 9.91], [-6.15, -4.35, 11.45], [-4.62, -1.08, 11.45], [-4.61, -2.18, 12.99], [-6.15, -3.26, 12.99], [-6.15, -4.35, 14.52], [-4.61, -1.09, 14.52], [-4.61, -2.18, 16.06], [-6.15, -3.26, 16.06], [-6.15, -4.35, 17.6], [-4.61, -1.09, 17.6], [-4.61, -2.17, 19.13], [-6.15, -3.26, 19.13], [-6.15, -4.36, 20.65], [-4.62, -1.08, 20.67], [-4.63, -2.2, 22.2], [-6.15, -3.28, 22.18], [-6.15, -4.42, 23.66], [-4.61, -1.11, 23.67], [-1.54, -2.4, 7.09], [-3.08, -3.22, 6.86], [-3.08, -4.35, 8.32], [-1.54, -1.06, 8.36], [-1.54, -2.18, 9.93], [-3.08, -3.27, 9.91], [-3.08, -4.35, 11.45], [-1.54, -1.08, 11.45], [-1.54, -2.18, 12.99], [-3.08, -3.26, 12.99], [-3.08, -4.35, 14.52], [-1.54, -1.09, 14.52], [-1.54, -2.18, 16.06], [-3.08, -3.26, 16.06], [-3.08, -4.35, 17.6], [-1.54, -1.09, 17.6], [-1.54, -2.17, 19.13], [-3.08, -3.26, 19.13], [-3.07, -4.36, 20.65], [-1.54, -1.08, 20.67], [-1.52, -2.19, 22.2], [-3.07, -3.26, 22.16], [-3.07, -4.34, 23.66], [-1.54, -1.1, 23.67], [-4.62, -6.75, 7.09], [-6.15, -7.57, 6.86], [-6.15, -8.7, 8.32], [-4.62, -5.41, 8.36], [-4.62, -6.53, 9.93], [-6.15, -7.62, 9.91], [-6.15, -8.7, 11.45], [-4.62, -5.43, 11.45], [-4.61, -6.53, 12.99], [-6.15, -7.61, 12.99], [-3.08, 0.0, 14.52], [-4.61, -5.44, 14.52], [-4.61, -6.53, 16.06], [-6.15, -7.61, 16.06], [-3.08, 0.0, 17.6], [-4.61, -5.44, 17.6], [-4.61, -6.53, 19.14], [-6.15, -7.61, 19.14], [-6.15, -8.7, 20.66], [-4.61, -5.44, 20.69], [-4.61, -6.5, 22.26], [-6.15, -7.58, 22.22], [-3.08, -0.12, 23.57], [-4.59, -5.46, 23.84], [-7.69, -6.75, 7.09], [-3.08, -7.57, 6.86], [-3.08, -8.7, 8.32], [-7.69, -5.41, 8.36], [-7.69, -6.53, 9.93], [-3.08, -7.62, 9.91], [-3.08, -8.7, 11.45], [-7.69, -5.43, 11.45], [-7.69, -6.53, 12.99], [-3.08, -7.61, 12.99], [-6.15, 0.0, 14.52], [-7.69, -5.44, 14.52], [-7.69, -6.53, 16.06], [-3.08, -7.61, 16.06], [-6.15, 0.0, 17.6], [-7.69, -5.44, 17.6], [-7.69, -6.53, 19.14], [-3.08, -7.61, 19.14], [-3.08, -8.69, 20.67], [-7.69, -5.44, 20.69], [-7.7, -6.5, 22.26], [-3.08, -7.57, 22.21], [-6.15, -0.02, 23.69], [-7.71, -5.46, 23.84], [-3.07, -8.19, 36.22], [-4.61, -0.94, 36.34], [-7.69, -6.74, 36.34], [-7.7, -6.75, 34.33], [-4.61, -0.95, 34.32], [-6.15, -8.19, 34.16], [-3.08, -8.2, 32.07], [-4.62, -0.95, 32.14], [-7.7, -6.74, 32.14], [-7.7, -6.74, 30.04], [-4.55, -1.0, 30.03], [-6.16, -8.19, 30.03], [-3.08, -8.18, 27.84], [-4.6, -0.91, 27.96], [-7.67, -6.77, 27.94], [-7.74, -6.72, 25.8], [-4.74, -0.89, 25.83], [-6.15, -8.14, 25.2], [-3.07, -2.39, 36.22], [-1.54, -3.84, 36.34], [-1.54, -0.94, 36.34], [-1.54, -0.94, 34.33], [-1.53, -3.85, 34.32], [-6.15, -2.39, 34.16], [-3.08, -2.4, 32.07], [-1.54, -3.85, 32.14], [-1.54, -0.94, 32.14], [-1.61, -0.99, 30.03], [-1.6, -3.8, 30.02], [-6.16, -2.4, 30.02], [-3.08, -2.39, 27.95], [-1.52, -3.83, 27.91], [-1.57, -0.91, 27.95], [-1.41, -0.89, 25.83], [-1.48, -3.94, 25.76], [-6.15, -2.39, 26.02], [-6.15, -5.29, 36.22], [-4.61, -6.74, 36.34], [-4.62, -3.84, 36.34], [-4.62, -3.85, 34.33], [-4.61, -6.75, 34.32], [-3.08, -5.29, 34.16], [-6.15, -5.3, 32.07], [-4.62, -6.75, 32.14], [-4.62, -3.84, 32.14], [-4.55, -3.79, 30.02], [-4.6, -6.75, 30.04], [-3.08, -5.29, 30.02], [-6.15, -5.33, 27.78], [-4.64, -6.77, 27.94], [-4.64, -3.83, 27.91], [-4.67, -3.94, 25.76], [-4.58, -6.71, 25.8], [-3.08, -5.31, 26.18]], "relaxed_positions_A": [[-4.62, -2.4, 7.09], [-6.15, -3.22, 6.86], [-6.15, -4.35, 8.32], [-4.62, -1.06, 8.36], [-4.62, -2.18, 9.93], [-6.15, -3.27, 9.91], [-6.15, -4.35, 11.45], [-4.62, -1.08, 11.45], [-4.61, -2.18, 12.99], [-6.15, -3.26, 12.99], [-6.15, -4.35, 14.52], [-4.61, -1.09, 14.52], [-4.61, -2.18, 16.06], [-6.15, -3.26, 16.06], [-6.15, -4.35, 17.6], [-4.61, -1.09, 17.6], [-4.62, -2.17, 19.14], [-6.15, -3.27, 19.13], [-6.15, -4.37, 20.66], [-4.61, -1.09, 20.69], [-4.63, -2.2, 22.22], [-6.15, -3.29, 22.18], [-6.15, -4.42, 23.68], [-4.62, -1.09, 23.69], [-1.54, -2.4, 7.09], [-3.08, -3.22, 6.86], [-3.08, -4.35, 8.32], [-1.54, -1.06, 8.36], [-1.54, -2.18, 9.93], [-3.08, -3.27, 9.91], [-3.08, -4.35, 11.45], [-1.54, -1.08, 11.45], [-1.54, -2.18, 12.99], [-3.08, -3.26, 12.99], [-3.08, -4.35, 14.52], [-1.54, -1.09, 14.52], [-1.54, -2.18, 16.06], [-3.08, -3.26, 16.06], [-3.08, -4.35, 17.6], [-1.54, -1.09, 17.6], [-1.53, -2.17, 19.14], [-3.08, -3.25, 19.13], [-3.08, -4.36, 20.65], [-1.54, -1.09, 20.69], [-1.52, -2.2, 22.22], [-3.08, -3.27, 22.17], [-3.08, -4.36, 23.67], [-1.52, -1.09, 23.69], [-4.62, -6.75, 7.09], [-6.15, -7.57, 6.86], [-6.15, -8.7, 8.32], [-4.62, -5.41, 8.36], [-4.62, -6.53, 9.93], [-6.15, -7.62, 9.91], [-6.15, -8.7, 11.45], [-4.62, -5.43, 11.45], [-4.61, -6.53, 12.99], [-6.15, -7.61, 12.99], [-3.08, 0.0, 14.52], [-4.61, -5.44, 14.52], [-4.61, -6.53, 16.06], [-6.15, -7.61, 16.06], [-3.08, 0.0, 17.6], [-4.61, -5.44, 17.6], [-4.61, -6.53, 19.15], [-6.15, -7.61, 19.14], [-6.15, -8.7, 20.68], [-4.61, -5.45, 20.7], [-4.6, -6.5, 22.27], [-6.15, -7.58, 22.25], [-3.08, -0.12, 23.61], [-4.6, -5.47, 23.87], [-7.69, -6.75, 7.09], [-3.08, -7.57, 6.86], [-3.08, -8.7, 8.32], [-7.69, -5.41, 8.36], [-7.69, -6.53, 9.93], [-3.08, -7.62, 9.91], [-3.08, -8.7, 11.45], [-7.69, -5.43, 11.45], [-7.69, -6.53, 12.99], [-3.08, -7.61, 12.99], [-6.15, 0.0, 14.52], [-7.69, -5.44, 14.52], [-7.69, -6.53, 16.06], [-3.08, -7.61, 16.06], [-6.15, 0.0, 17.6], [-7.69, -5.44, 17.6], [-7.69, -6.53, 19.15], [-3.08, -7.62, 19.15], [-3.08, -8.7, 20.69], [-7.69, -5.45, 20.7], [-7.7, -6.51, 22.27], [-3.08, -7.58, 22.22], [-6.15, 0.01, 23.74], [-7.71, -5.47, 23.87], [-3.07, -8.25, 36.22], [-4.61, -1.01, 36.34], [-7.69, -6.81, 36.35], [-7.69, -6.81, 34.33], [-4.6, -1.01, 34.33], [-6.15, -8.26, 34.17], [-3.07, -8.26, 32.07], [-4.61, -1.01, 32.14], [-7.69, -6.81, 32.14], [-7.68, -6.82, 30.04], [-4.62, -1.01, 30.06], [-6.15, -8.27, 30.01], [-3.07, -8.27, 27.87], [-4.61, -1.0, 27.99], [-7.68, -6.84, 27.94], [-7.82, -6.76, 25.83], [-4.68, -1.02, 25.85], [-6.15, -8.11, 25.23], [-3.07, -2.45, 36.22], [-1.53, -3.91, 36.34], [-1.54, -1.01, 36.35], [-1.54, -1.01, 34.33], [-1.53, -3.91, 34.33], [-6.15, -2.46, 34.17], [-3.07, -2.46, 32.07], [-1.54, -3.91, 32.14], [-1.54, -1.01, 32.14], [-1.53, -1.01, 30.06], [-1.54, -3.91, 30.03], [-6.15, -2.47, 30.01], [-3.08, -2.45, 27.85], [-1.52, -3.88, 27.93], [-1.53, -1.0, 27.99], [-1.46, -1.01, 25.85], [-1.5, -3.97, 25.81], [-6.15, -2.42, 26.03], [-6.15, -5.35, 36.22], [-4.61, -6.81, 36.34], [-4.61, -3.91, 36.35], [-4.61, -3.91, 34.33], [-4.6, -6.81, 34.33], [-3.07, -5.36, 34.17], [-6.15, -5.36, 32.07], [-4.61, -6.81, 32.14], [-4.61, -3.91, 32.14], [-4.61, -3.92, 30.02], [-4.63, -6.81, 30.05], [-3.07, -5.37, 29.99], [-6.15, -5.38, 27.87], [-4.62, -6.84, 27.94], [-4.63, -3.88, 27.93], [-4.66, -3.97, 25.81], [-4.49, -6.76, 25.83], [-3.08, -5.32, 26.22]], "largest_force_eV_per_A": 0.173}, "notes_on_the_results": {"known_limit": "Against measurements of liquid metals on crystals with a gap, this method's works of separation did worse than predicting no change. They are those of ideal, clean faces, and can be many times the measured ones, above all on diamond, SiC and nitrides. Our DFT code often warns that a k-mesh, which is shifted off Γ, lacks the crystal's symmetry. For 107 bulk crystals with that warning, the HSE06 gaps were within 0.1 eV of VASP's. Its effect on the slabs is untested. ", "warnings": ["Alone, the slab of SiC has states deep in its gap, as a face that isn't fully reconstructed does. Its bare levels, the dipole and the work may therefore be far from a real surface's, and so may the line-up where the crystals hardly bond."]}, "run_times": ["structure search with the learned potential PET-MAD and D3 (150 atoms): 416 s on 16 vCPUs (AMD EPYC).", "r²SCAN+rVV10 potentials and edges of a bulk crystal in our DFT code (2 atoms): 6 s on 16 vCPUs (Intel Xeon).", "HSE06 band edges of a bulk crystal in our DFT code (2 atoms): 8 s on 16 vCPUs (Intel Xeon).", "r²SCAN+rVV10 relaxation of a slab in our DFT code, 3 runs (54 to 150 atoms): 70 to 556 s each on 16 vCPUs (AMD EPYC, Intel Xeon).", "r²SCAN+rVV10 single point of a slab in our DFT code, 3 runs (54 to 150 atoms): 19 to 249 s each on 16 vCPUs (AMD EPYC)."]}